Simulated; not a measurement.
{"formula": "Sc5Sn2Sb", "space_group": "I4/mcm", "property": "Bader charges", "method": {"name": "r²SCAN, with Bader's analysis of the density", "program": "our DFT code", "known_error": "In our tests on over 100 crystals, our DFT code's and VASP's mean charges of an element differed by 0.01 e in the median, and by about 0.3 e at most, in perchlorates, where our DFT code's match a calculation with all the electrons."}, "notes": ["Sites are numbered by element in the order of the structure's list, and are given only where an element's atoms differ by 0.05 e or more.", "A Bader charge is not an oxidation state: in a salt it's usually smaller, and in an alloy it also counts how the atoms share the space.", "Our own script averages the atoms' charges, and gives any maximum of the density on a bond between two like atoms of a non-metal or metalloid to those atoms.", "Electrons between the atoms, as in an electride, count as an atom's unless the density has a maximum there.", "The values leave out spin–orbit coupling.", "The remaining notes are on the crystal's structure and ground state.", "r²SCAN can give a metal moments that are too large, or that the real one lacks, and can choose the wrong order."], "values": {"mean_charges_e": {"Sc": 1.26, "Sn": -1.94, "Sb": -2.12}, "charges_of_unlike_sites_e": {"Sc1": 1.4, "Sc2": 1.23}, "mean_basin_volumes_Å3": {"Sc": 14.6, "Sn": 35.2, "Sb": 41.1}, "electrons_outside_the_atoms_per_formula_unit": 0.32}, "structure": {"cell": {"a": 7.593, "c": 13.009}, "sites": [["Sc", "4c", 0, 0, 0], ["Sc", "16l", 0.1574, 0.6574, 0.1525], ["Sn", "8h", 0.3565, 0.8565, 0], ["Sb", "4a", 0, 0, 0.25]], "relaxed_in": "r²SCAN", "starting_structure": "a guess, made by putting other elements into a known structure and scaling its cell"}, "ground_state": {"method": "r²SCAN", "program": "our DFT code", "energy_above_hull_meV_per_atom": 92, "magnetic_order": "ferromagnetic"}, "notes_on_the_results": {"notes": ["The density has maxima away from the nuclei, whose 0.32 electrons per formula unit belong to no atom."]}, "run_times": {"this_property": ["Our DFT code, r²SCAN single point with Bader charges (16 atoms, 256 k-points, spin-polarised): 34 s on 16 vCPUs (AMD EPYC)."]}}